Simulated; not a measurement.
{"material": "Fm-3m Ar(111) on P2₁/m V₂O₅(001)", "family": "junctions of semiconductors and insulators", "design": {"substrate": "V2O5", "film": "Ar", "fit": 1}, "method": "One abrupt interface between two stoichiometric slabs in vacuum, at 0 K, with the film strained to the substrate. Indices are on the axes of each space group's standard setting. Each crystal was relaxed beforehand in r²SCAN+rVV10 in VASP. The learned potential PET-MAD ranked its faces and endings, and with D3 chose the arrangement, and but for magnetic metals and some other magnets set the film's thinning and inner displacements and each slab's far face, which DFT holds as they are. r²SCAN+rVV10 in our DFT code (PAW, 480 eV, dipole correction) relaxed up to 6 Å on each side of the interface, and the same atoms of each slab alone, for up to three pairs of endings. The values are those of the pair with the highest work of separation less the cost of its two cuts, which is the potential's less what the bare slabs gain in DFT. Band edges are those of the unstrained bulk crystals in HSE06, plus any spin–orbit shift from r²SCAN in VASP, lined up by the atoms' potentials in each slab's middle, and followed to the interface along any field there.", "check_against_measurements": {"summary": "The valence offsets were compared with published measurements on 103 pairs, whatever face was measured, and the conduction offsets on 40, many of them derived from measured gaps. They were 0.91 and 0.93 eV off (root mean square). Half of the valence offsets were within 0.38 eV, but 19 missed by over 1 eV, and the worst by 3.9 eV. Sorted afterwards, those with a face that is said to be made neutral by a partly filled plane, or with a warning of a field, did no better than predicting no change, and those with a gap of over 6 eV were about 1.2 eV off. The work and the dipole are unchecked. About a fifth of the library was added after this comparison: most of its magnets, ordered alloys and semimetals, every crystal of over 24 atoms, and those with Pr, Nd or a noble gas.", "properties": {"valence offset": {"bar": "missed, with a mean error in a change of 0.92 eV, against a bar of 0.35 and 1.76 for predicting no change", "least_change_taken_as_resolved": "0.95 eV"}, "conduction offset": {"bar": "missed, with a mean error in a change of 0.70 eV, against a bar of 0.35 and 1.42 for predicting no change", "least_change_taken_as_resolved": "0.95 eV"}}}, "known_limit": "Our DFT code often warns that a k-mesh, which is shifted off Γ, lacks the crystal's symmetry. For 107 bulk crystals with that warning, the HSE06 gaps were within 0.1 eV of VASP's. Its effect on the slabs is untested.", "warnings": ["Nothing tests how far the two crystals would react in time, or whether this interface could be grown. Other faces, endings or oxygen contents can give very different values."], "caution": "Some of these results are doubtful; see the notes after them.", "substrate": {"formula": "V2O5", "space_group": "P2_1/m", "lattice_lengths_A": [6.248, 3.549, 6.996], "face": "(001)", "cells_in_the_ending": 1, "outer_planes_before_relaxing": "O, VO at 1.5 Å, O₂ at 2.2 Å, V at 2.8 Å", "on_the_relaxed_bare_face": "each element's outermost atom lies at a depth of 0.0 Å for O and 1.5 Å for V", "hse06_gap_eV": 2.83, "r2scan_rvv10_gap_without_spin_orbit_coupling_eV": 1.75, "spin_orbit_coupling_included": false, "bare_ionisation_energy_eV": 9.77, "bare_electron_affinity_eV": 6.94}, "film": {"formula": "Ar", "space_group": "Fm-3m", "lattice_lengths_A": [5.176, 5.176, 5.176], "face": "(111)", "cells_in_the_ending": 1, "outer_planes_before_relaxing": "Ar, Ar at 3.0 Å", "note": "The lattice lengths are the unstrained crystal's, and the bare levels the strained film's.", "hse06_gap_eV": 10.41, "r2scan_rvv10_gap_without_spin_orbit_coupling_eV": 9.53, "spin_orbit_coupling_included": false, "bare_ionisation_energy_eV": 10.89, "bare_electron_affinity_eV": 0.48}, "fit": "2 cells of Ar(111) on 1 of V₂O₅(001), with [10-1] along [010], in 22.2 Å² and 56 atoms; the film is strained by −1.5% and −3.0% in the plane and +2.1% along its normal", "values": {"valence_offset_eV": -1.17, "conduction_offset_eV": 6.41, "work_of_separation_J_per_m2": 0.12, "shortest_distance_across_A": 3.47, "interface_dipole_eV": -0.06, "alignment": "straddling (type I), with the lower conduction edge in V₂O₅ and the higher valence edge in V₂O₅"}, "standard_errors": {}, "definitions": {"valence_offset_eV": "The film's valence edge less the substrate's.", "conduction_offset_eV": "The film's conduction edge less the substrate's.", "work_of_separation_J_per_m2": "The energy to part the interface into two relaxed slabs, with the film still strained.", "shortest_distance_across_A": "The shortest distance between an atom of the substrate and one of the film.", "interface_dipole_eV": "How far joining raises the film's levels against the substrate's, from where a common vacuum level puts them."}, "search": ["the learned potential PET-MAD, with D3's dispersion, relaxed 32 placings, and has a work of separation of 0.20 J/m² for this one", "V₂O₅ ends, before relaxing and in one cell of its face, in O, VO at 1.5 Å, O₂ at 2.2 Å, V at 2.8 Å"], "other_endings": [], "bonding": "shortest distance across 3.47 Å (Ar–O, the film's atom first); contacts within 1.17 times their covalent radii and 0.7 Å of both atoms' shortest: none", "structure": {"cell_A": [[3.549, 0.0, 0.0], [0.0, 6.248, 0.0], [0.0, 0.0, 56.0]], "symbols": "O O V O O V O O V O O V O O O O V O O V O O V O O V O O O O V O O V O O V O O V O O Ar Ar Ar Ar Ar Ar Ar Ar Ar Ar Ar Ar Ar Ar", "substrate_atoms": 42, "positions_from_the_learned_potential_A": [[2.66, 1.88, 6.57], [2.66, 5.88, 7.95], [2.66, 1.48, 8.07], [0.89, 1.51, 8.68], [2.66, 3.38, 8.81], [2.66, 4.91, 9.37], [0.88, 5.21, 9.83], [2.66, 0.82, 10.31], [0.88, 1.13, 10.76], [0.89, 2.66, 11.28], [2.66, 4.53, 11.46], [0.88, 4.57, 12.06], [0.89, 0.15, 12.19], [2.66, 1.95, 13.56], [0.89, 4.15, 13.57], [2.66, 5.95, 14.94], [2.66, 1.55, 15.08], [0.89, 1.56, 15.68], [2.66, 3.43, 15.84], [2.66, 4.97, 16.37], [0.89, 5.29, 16.84], [2.66, 0.85, 17.28], [0.89, 1.16, 17.75], [0.89, 2.71, 18.28], [2.66, 4.58, 18.44], [0.89, 4.58, 19.04], [0.89, 0.19, 19.18], [2.66, 1.99, 20.55], [0.89, 4.18, 20.56], [2.66, 6.02, 21.94], [2.66, 1.6, 22.07], [0.89, 1.64, 22.67], [2.66, 3.5, 22.83], [2.66, 5.03, 23.36], [0.89, 5.34, 23.82], [2.66, 0.96, 24.3], [0.89, 1.27, 24.75], [0.89, 2.79, 25.31], [2.66, 4.67, 25.44], [0.88, 4.7, 26.04], [0.89, 0.29, 26.18], [0.89, 4.29, 27.55], [1.03, 4.68, 49.43], [2.81, 3.63, 46.3], [1.03, 2.58, 43.12], [1.03, 4.66, 40.07], [2.8, 3.62, 37.02], [2.74, 1.49, 32.94], [2.78, 4.41, 30.79], [2.8, 1.56, 49.43], [1.04, 0.5, 46.3], [2.8, 5.71, 43.12], [2.8, 1.54, 40.07], [1.03, 0.5, 37.02], [1.01, 4.7, 34.01], [0.98, 1.24, 29.61]], "relaxed_positions_A": [[2.66, 1.88, 6.57], [2.66, 5.88, 7.95], [2.66, 1.48, 8.07], [0.89, 1.51, 8.68], [2.66, 3.38, 8.81], [2.66, 4.91, 9.37], [0.88, 5.21, 9.83], [2.66, 0.82, 10.31], [0.88, 1.13, 10.76], [0.89, 2.66, 11.28], [2.66, 4.53, 11.46], [0.88, 4.57, 12.06], [0.89, 0.15, 12.19], [2.66, 1.95, 13.56], [0.89, 4.15, 13.57], [2.66, 5.95, 14.94], [2.66, 1.55, 15.08], [0.89, 1.56, 15.68], [2.66, 3.43, 15.84], [2.66, 4.97, 16.37], [0.89, 5.29, 16.84], [2.66, 0.85, 17.28], [0.89, 1.16, 17.75], [0.89, 2.71, 18.28], [2.66, 4.58, 18.44], [0.89, 4.58, 19.04], [0.89, 0.19, 19.18], [2.66, 1.99, 20.55], [0.89, 4.18, 20.56], [2.66, 6.01, 21.94], [2.66, 1.61, 22.07], [0.89, 1.63, 22.67], [2.66, 3.5, 22.83], [2.66, 5.04, 23.37], [0.89, 5.35, 23.84], [2.66, 0.94, 24.29], [0.89, 1.24, 24.76], [0.89, 2.77, 25.31], [2.66, 4.65, 25.45], [0.89, 4.67, 26.06], [0.89, 0.28, 26.18], [0.89, 4.26, 27.56], [1.02, 4.67, 49.29], [2.8, 3.62, 46.15], [1.02, 2.57, 42.97], [1.02, 4.66, 39.92], [2.8, 3.61, 36.87], [2.75, 1.48, 32.93], [2.76, 4.42, 30.68], [2.8, 1.55, 49.29], [1.03, 0.5, 46.15], [2.8, 5.7, 42.97], [2.8, 1.53, 39.92], [1.02, 0.49, 36.87], [1.0, 4.64, 33.89], [0.98, 1.25, 29.51]], "largest_force_eV_per_A": 0.028}, "notes_on_the_results": {"warnings": ["The joined cell has rearranged, moving an atom of Ar in Ar by 2.2 Å, and another search could end elsewhere.", "Alone, the slab of Ar has rearranged, moving an atom of Ar by 2.3 Å, much as in the joined cell. Its bare levels are that slab's, and the work is measured against it."]}, "run_times": ["structure search with the learned potential PET-MAD and D3 (56 atoms): 168 s on 16 vCPUs (AMD EPYC).", "r²SCAN+rVV10 potentials and edges of a bulk crystal in our DFT code, 2 runs (1 to 14 atoms): 6 to 9 s each on 16 vCPUs (AMD EPYC, Intel Xeon).", "HSE06 band edges of a bulk crystal in our DFT code, 2 runs (1 to 14 atoms): 5 to 11 s each on 16 vCPUs (AMD EPYC).", "r²SCAN+rVV10 relaxation of a slab in our DFT code, 3 runs (14 to 56 atoms): 18 to 146 s each on 16 vCPUs (AMD EPYC, Intel Xeon).", "r²SCAN+rVV10 single point of a slab in our DFT code, 3 runs (14 to 56 atoms): 7 to 51 s each on 16 vCPUs (AMD EPYC, Intel Xeon)."]}